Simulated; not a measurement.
{"property": "nucleation of a metal on a surface: a small cluster, flat against heaped", "metal": "Mg", "atoms": 5, "substrate": "bare RuO₂(110)", "series": ["Mg clusters on bare RuO₂(110), by the number of atoms", "Clusters of 5 atoms on bare RuO₂(110), by the metal", "Clusters of 5 Mg atoms, by the substrate"], "slab": "The slab was cut from the bulk crystal, with 3 trilayers. The lowest is held at the bulk's places. Its cell has 108 atoms. This slab's lowest state is magnetic in r²SCAN+rVV10, and more weakly so in RPBE, which wasn't checked against a measurement.", "method": "Plane-wave PAW DFT, with a dipole correction, a 3×3 k-mesh and 0.15 eV of Gaussian smearing, from which the energies are extrapolated to none. PBEsol (cutoff 510 eV) chose the structures. r²SCAN+rVV10 (570 eV) and RPBE (510 eV) relaxed those again wherever they give a value, with no wider search. All are on r²SCAN+rVV10's lattice. In the DFT code each final energy had a search for lower electronic states with collinear spins, which doesn't try every magnetic order. There is no spin–orbit, zero-point or thermal term, and no vibrations were calculated. The free atom is in each method's lowest state, which needn't be the real atom's.", "search": "The learned potentials PET-MAD-S v1.6.0 and PET-OMat-S v1.0.0 (with D3) and a third one relaxed 470 random, grown and altered starts, and any that split or came within 4.3 Å of its periodic image was dropped. PBEsol at 450 eV on a 2×2 k-mesh shifted off Γ began to relax 21 of their low structures, and went on with 8, of which 4 had the full settings. A potential also chose some of the relaxations' steps, but every structure here ends on DFT's own forces (at most 0.06 eV/Å, or 0.08 in the other relaxed methods).", "definitions": "A cluster is heaped if an atom sits on top of others, or stands over 1.2 Å above one and clearly further from the slab, so an upright one counts. Any other is called flat, and can be tilted, puckered or even three-dimensional. Either may be a saddle. One under which a bond of the slab has parted counts apart, as reacted. Reactions, alloying and defects weren't searched for. But for their difference, the energies are of the lower of flat and heaped, and a positive binding is a gain.", "known_errors": "This method missed our own marks against measurements. In r²SCAN+rVV10, dimers' binding on metals had a median error of 47% (0.09 eV; always guessing the measured median gives 34%), too strong in 6 of 14, with the right sign in 10 of 11 changes over 0.1 eV. Lone atoms' binding, nearly all on metals, had a median error of 26% (0.53 eV; always guessing the measured median gives 15%), too strong in 21 of 26, with the right sign in 48 of 62 changes over 0.1 eV. Whether the flat cluster of six is the lower gave the observed wetting in 50 of 59 pairs, and wrongly said 'wets' in 9 and 'does not wet' in 0, while guessing that metals alone are wetted gets 50. No nitride, silica or passivated face was among these. A search of twice the effort from another seed, on 25 random pairs of this sort, ended over 0.1 eV lower for 8 of 129 structures and as much higher for 1 (by at most 1.2 eV, or 11% of that one's binding against free atoms). It found 6 forms that the first hadn't, and missed 3. With a denser mesh (and a metal one layer thicker) or a wider sheet, the binding per atom of 12 clusters of four against free atoms moved by at most 0.09 eV (2%). Heaped less flat moved by at most 0.11 eV (10% of its mean size), but for one case whose new search missed the lowest heap, by 2.0 eV.", "doubts": ["Some of these results are doubtful; see the notes after them."], "energies_eV": {"heaped less flat, for the whole cluster (positive if flat is lower)": {"PBEsol": 1.55, "r²SCAN+rVV10": 1.65}, "binding per atom, against lone adatoms": {"PBEsol": -0.05, "r²SCAN+rVV10": -0.22}, "binding of the last atom, against a lone adatom": {"PBEsol": -0.6, "r²SCAN+rVV10": -0.78}, "energy per atom over the bulk metal": {"PBEsol": -1.24, "r²SCAN+rVV10": -1.49}, "binding per atom, against free atoms": {"PBEsol": 2.96, "r²SCAN+rVV10": 3.31}, "binding against two clusters, of 3 and 2 atoms": {"PBEsol": -0.67, "r²SCAN+rVV10": -0.72}}, "agreement_on_the_sign": {"heaped less flat, for the whole cluster (positive if flat is lower)": "all 2 methods agree", "binding per atom, against lone adatoms": "all 2 methods agree"}, "changes_of_form": ["In RPBE the flat cluster reacted with the surface."], "reacted_over_the_lowest_intact_in_PBEsol_eV": -0.93, "structures_in_PBEsol": {"surface_cell_ang": [[11.25, 0.0], [-4.16, 10.45]], "flat": {"shape": "planar", "raised_atoms": 0, "distances_between_neighbours_ang": [2.83, 3.07, 3.28, 3.36, 3.41], "each_atom's_nearest_in_the_slab_ang": ["O 1.97, O 1.97, O 1.97", "O 2.03, O 2.05, O 2.08", "O 2.03, O 2.10, O 2.10", "O 2.05, O 2.07, O 2.07", "O 2.06, O 2.07, O 2.08"], "heights_over_the_clean_slab's_highest_atom_but_H_ang": [1.03, 0.85, 0.8, 0.8, 0.8], "largest_move_of_a_slab_atom_but_H_ang": 0.95, "bader_charge_e": 6.87, "atoms'_Hirshfeld_moments_muB": [0.0, 0.0, 0.0, 0.0, 0.0], "moment_of_the_cell_muB": 3.4, "work_function_eV": 3.2, "binding_within_the_cluster_lifted_off_and_frozen_eV": 1.12, "binding_of_that_frozen_cluster_to_the_slab_eV": 13.65, "distance_to_its_periodic_image_ang": 6.2, "atoms_from_its_middle_ang": ["Mg -2.89 -2.14 0.17", "Mg 1.05 -1.87 -0.01", "Mg 0.32 2.79 -0.05", "Mg 3.01 0.92 -0.05", "Mg -1.50 0.31 -0.06"], "nearest_slab_atoms_ang": ["O -0.98 -1.70 -0.03", "O -3.39 -0.38 -0.55", "O -3.33 -2.91 -1.59", "O -0.07 4.65 -0.76", "O 1.56 -3.70 -0.74", "O 4.92 1.22 -0.75", "O -1.21 0.38 -2.10", "O 2.74 0.59 -2.08", "O 2.34 2.80 -0.61", "O 1.33 -1.42 -2.02", "O 0.14 2.37 -2.10", "Ru -2.23 -1.27 -2.08", "Ru 1.27 3.97 -2.06", "Ru 3.83 2.23 -2.06", "Ru 0.22 -3.07 -2.11", "Ru -1.88 2.29 -2.10", "Ru 3.37 -1.32 -2.09", "Ru 0.76 0.48 -2.14"]}, "heaped": {"shape": "three-dimensional", "raised_atoms": 1, "distances_between_neighbours_ang": [2.98, 2.98, 2.98, 2.98, 3.33, 3.33, 3.61, 3.62], "each_atom's_nearest_in_the_slab_ang": ["O 3.75", "O 2.00, O 2.11, O 2.12", "O 2.00, O 2.11, O 2.12", "O 2.00, O 2.11, O 2.12", "O 2.00, O 2.11, O 2.12"], "heights_over_the_clean_slab's_highest_atom_but_H_ang": [2.59, 0.9, 0.9, 0.9, 0.9], "largest_move_of_a_slab_atom_but_H_ang": 0.33, "bader_charge_e": 4.83, "atoms'_Hirshfeld_moments_muB": [0.3, 0.1, 0.1, 0.1, 0.1], "moment_of_the_cell_muB": 0.8, "work_function_eV": 3.63, "binding_within_the_cluster_lifted_off_and_frozen_eV": 1.65, "binding_of_that_frozen_cluster_to_the_slab_eV": 11.57, "distance_to_its_periodic_image_ang": 6.6, "atoms_from_its_middle_ang": ["Mg 0.00 0.00 1.35", "Mg -2.39 -0.56 -0.34", "Mg 2.39 0.56 -0.34", "Mg 0.37 -2.43 -0.34", "Mg -0.37 2.43 -0.34"], "nearest_slab_atoms_ang": ["O 0.83 -4.21 -1.13", "O -4.21 -0.79 -1.13", "O 4.21 0.79 -1.13", "O -0.83 4.21 -1.13", "O 1.63 2.40 -1.03", "O -1.63 -2.40 -1.03", "O -0.62 1.89 -2.37", "O 1.98 0.12 -2.37", "O -1.98 -0.12 -2.37", "O 0.62 -1.88 -2.37", "Ru 3.08 1.78 -2.44", "Ru -3.08 -1.78 -2.44", "Ru -0.51 -3.52 -2.44", "Ru 0.51 3.52 -2.44", "Ru -2.63 1.79 -2.48", "Ru 2.63 -1.79 -2.48", "Ru 0.00 0.00 -2.49"]}, "reacted": {"shape": "planar", "distances_between_neighbours_ang": [2.99, 3.18, 3.22, 3.33, 3.39, 3.4], "each_atom's_nearest_in_the_slab_ang": ["O 2.02, O 2.09, O 2.10", "O 2.00, O 2.03, O 2.15", "O 1.87, O 1.88, O 1.90", "O 1.92, O 1.95, O 2.03", "O 1.89, O 1.92"], "heights_over_the_clean_slab's_highest_atom_but_H_ang": [0.77, 0.88, 0.15, 0.89, 0.78], "slab_bonds_parted": {"O–Ru": 4}, "largest_move_of_a_slab_atom_but_H_ang": 2.57, "bader_charge_e": 7.7, "atoms'_Hirshfeld_moments_muB": [0.0, 0.0, 0.0, 0.0, 0.0], "moment_of_the_cell_muB": 3.3, "work_function_eV": 3.38, "distance_to_its_periodic_image_ang": 5.8, "atoms_from_its_middle_ang": ["Mg -3.33 -2.68 0.08", "Mg -1.90 0.17 0.19", "Mg 1.26 -0.85 -0.54", "Mg 0.46 2.35 0.19", "Mg 3.51 1.01 0.09"], "nearest_slab_atoms_ang": ["O 0.89 -2.28 -1.69", "O 0.08 0.44 0.14", "O 2.38 2.52 0.19", "O 3.15 -0.73 -0.64", "O -5.20 -3.02 -0.58", "O 0.51 2.86 -1.77", "O -1.83 2.10 -0.43", "O -3.04 -2.42 -1.97", "O -2.74 -4.60 -0.54", "O -1.65 -0.40 -1.87", "Ru -4.13 -4.09 -1.88", "Ru -0.64 1.25 -1.87", "Ru 5.01 1.39 -2.01", "Ru 2.68 0.24 -2.57", "Ru -3.66 -0.49 -1.92", "Ru 2.58 2.86 -1.84", "O 0.79 0.51 -3.02", "O 4.48 3.19 -1.71", "Ru -1.03 -2.32 -1.98", "O -4.22 1.36 -1.73", "O 5.66 -0.53 -1.83", "Ru -0.08 4.79 -1.97"]}}, "lone_adatom": {"binding_against_the_free_atom_eV": {"PBEsol": 3.01, "r²SCAN+rVV10": 3.53, "RPBE": 2.51}, "in_PBEsol": {"each_atom's_nearest_in_the_slab_ang": ["O 1.95, O 1.95, O 2.03"], "heights_over_the_clean_slab's_highest_atom_but_H_ang": [0.9], "largest_move_of_a_slab_atom_but_H_ang": 0.22, "bader_charge_e": 1.63, "atoms'_Hirshfeld_moments_muB": [0.0], "moment_of_the_cell_muB": 5.6, "work_function_eV": 4.13}}, "free_atom's_unpaired_electrons": {"PBEsol": 0.0, "r²SCAN+rVV10": 0.0, "RPBE": 0.0}, "bulk_metal_cohesive_energy_eV": {"PBEsol": 1.72, "r²SCAN+rVV10": 1.82, "RPBE": 1.33}, "clean_slab_in_PBEsol": {"work_function_eV": 5.39}, "other_runs": "Those of the lone adatom, the clean slab and the other references are in this pair's record of two atoms, and each smaller cluster's in its own.", "notes_on_the_results": {"doubts": ["With 5 Mg a learned potential gave a lower structure that came too near its periodic image, such as an endless chain, so a larger cell may hold a lower and longer shape.", "With 3, 4 and 5 Mg a reacted structure lies lower in PBEsol, so the intact ones that the energies use are only metastable.", "The program questioned the state or energy of the heaped cluster in PBEsol (unconfirmed_state).", "The clean slab is magnetic in PBEsol, r²SCAN+rVV10 and RPBE, which may be an artefact, and the energies there include whatever of that magnetism the metal quenches."]}, "run_times": ["relaxations with a learned potential, and not DFT, 5 runs (113 atoms): 1 to 40 s each on one shared H100.", "search for a cluster's structures on the learned potential PET-MAD-S v1.6.0 (113 atoms): 830 s on 8 vCPUs (Intel Xeon).", "search for a cluster's structures on the learned potential PET-OMat-S v1.0.0 (113 atoms): 1,016 s on 8 vCPUs (AMD EPYC).", "PBEsol points of a first look at a cluster, in the DFT code, 10 runs (113 atoms): 13 to 20 s each on one H100.", "PBEsol points of a first look at a cluster (first steps chosen on PET-MAD-S v1.6.0, corrected to them), in the DFT code, 7 runs (113 atoms): 23 to 55 s each on one H100.", "PBEsol points of a first look at a cluster (first steps chosen on PET-OMat-S v1.0.0, corrected to them), in the DFT code, 4 runs (113 atoms): 21 to 29 s each on one H100.", "PBEsol points that relax a cluster, in the DFT code, 4 runs (113 atoms): 26 to 38 s each on one H100.", "PBEsol points that relax a cluster (first steps chosen on PET-MAD-S v1.6.0, corrected to them), in the DFT code (113 atoms): 18 s on one H100.", "PBEsol points that relax a cluster (first steps chosen on PET-OMat-S v1.0.0, corrected to them), in the DFT code, 2 runs (113 atoms): 25 to 64 s each on one H100.", "PBEsol points that relax a cluster, with the search for lower states, in the DFT code, 3 runs (113 atoms): 62 to 112 s each on one H100.", "PBEsol points that relax a cluster, with the search for lower states (first steps chosen on PET-MAD-S v1.6.0, corrected to them), in the DFT code (113 atoms): 101 s on one H100.", "r²SCAN+rVV10 points that relax a cluster, with the search for lower states, in the DFT code (113 atoms): 99 s on one H100.", "RPBE points that relax a cluster, with the search for lower states, in the DFT code (113 atoms): 126 s on one H100.", "PBEsol single points of a cluster lifted off its slab, with the search for lower states, in the DFT code, 2 runs (5 atoms): 8 to 15 s each on one H100.", "r²SCAN+rVV10 points that relax a cluster, with the search for lower states (first steps chosen on PET-MAD-S v1.6.0, corrected to them), in the DFT code (113 atoms): 86 s on one H100.", "RPBE points that relax a cluster, with the search for lower states (first steps chosen on PET-MAD-S v1.6.0, corrected to them), in the DFT code (113 atoms): 72 s on one H100."]}